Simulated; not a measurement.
{"material": "P6₃/mmc Ti₂AlN(0001) on R3m BaTiO₃(11-20)", "family": "metals on semiconductors and insulators", "design": {"substrate": "BaTiO3 R3m", "film": "Ti2AlN", "fit": 1}, "method": "One abrupt interface between two stoichiometric slabs in vacuum, at 0 K, with the film strained to the substrate. Indices are on the axes of each space group's standard setting. Each crystal was relaxed beforehand in r²SCAN+rVV10 in VASP. The learned potential PET-MAD ranked its faces and endings, and with D3 chose the arrangement, and but for magnetic metals and some other magnets set the film's thinning and inner displacements and each slab's far face, which DFT holds as they are. r²SCAN+rVV10 in our DFT code (PAW, 480 eV, dipole correction) relaxed up to 6 Å on each side of the interface, and the same atoms of each slab alone, for up to three pairs of endings. The values are those of the pair with the highest work of separation less the cost of its two cuts, which is the potential's less what the bare slabs gain in DFT. Band edges are those of the unstrained bulk crystals in HSE06, plus any spin–orbit shift from r²SCAN in VASP, lined up by the atoms' potentials in each slab's middle, and followed to the interface along any field there.", "check_against_measurements": {"summary": "The barriers were compared with published measurements on 249 pairs, whatever face was measured and with a pair's two barriers related by its measured gap, and were 0.45 eV off for electrons and 0.53 for holes (root mean square), with the largest misses on wide gaps. Their differences between two substrates under one metal beat predicting none, though for electrons only narrowly without the gaps of over 5 eV, but those between two metals on one substrate didn't: they were 0.44 eV off against 0.38, though 70% of those measured at 0.2 eV or more had the right sign. The works were compared with those of 62 pairs, mostly from liquid drops on ceramics or glass and then raised by 28% (the median by which the solid metals' calculated surface energies exceed their liquids' measured surface tensions), and were 0.76 J/m² too high on average, most of all on nitrides, SiC and diamond, and their differences were worse than predicting none (1.04 against 0.54 J/m²). The dipole is unchecked. Where two metals' barriers were calculated to differ by 0.65 eV or more, the measured difference was typically a third of that, so a ranking of metals is the calculation's, and may not hold in real contacts. The 25 electron barriers that were calculated at 0.6 eV or less, with 1.5 eV or more for holes, were 0.5 eV too low on average. About a fifth of the library was added after this comparison: most of its magnets, ordered alloys and semimetals, every crystal of over 24 atoms, and those with Pr, Nd or a noble gas. Eleven electron barriers with those metals, seven of them Cr's, were then 0.77 eV off, or 0.43 without Cr on BN, which was 2.2 eV too low. Three more were stopped unfinished.", "properties": {"electron barrier": {"bar": "missed, with an error in a change of substrate of 0.63 eV, against a bar of 0.40 and 1.31 for predicting no change", "least_change_taken_as_resolved": "0.65 eV"}, "hole barrier": {"bar": "missed, with an error in a change of substrate of 0.80 eV, against a bar of 0.40 and 1.71 for predicting no change", "least_change_taken_as_resolved": "0.8 eV"}}, "failed": {"a barrier's change between two metals on one substrate": "an error of 0.44 eV, against a bar of 0.40 and 0.38 for predicting no change", "work of separation": "an error in a change of 1.04 J/m², against a bar of 0.45 and 0.54 for predicting no change"}}, "known_limit": "Against measurements of liquid metals on crystals with a gap, this method's works of separation did worse than predicting no change. They are those of ideal, clean faces, and can be many times the measured ones, above all on diamond, SiC and nitrides.", "warnings": ["Nothing tests how far the two crystals would react in time, or whether this interface could be grown. Other faces, endings or oxygen contents can give very different values."], "caution": "Some of these results are doubtful; see the notes after them.", "substrate": {"formula": "BaTiO3", "space_group": "R3m", "lattice_lengths_A": [5.654, 5.654, 6.944], "face": "(11-20)", "cells_in_the_ending": 1, "outer_planes_before_relaxing": "O, BaTiO at 1.4 Å, O₂ at 2.8 Å (the cut goes through a plane of O₂, and leaves it partly filled, with O)", "on_the_relaxed_bare_face": "each element's outermost atom lies at a depth of 0.0 Å for O, 1.0 Å for Ba and 1.2 Å for Ti", "hse06_gap_eV": 3.67, "r2scan_rvv10_gap_without_spin_orbit_coupling_eV": 2.6, "spin_orbit_coupling_included": true, "bare_ionisation_energy_eV": 7.01, "bare_electron_affinity_eV": 3.35}, "film": {"formula": "Ti2AlN", "space_group": "P6_3/mmc", "lattice_lengths_A": [2.975, 2.975, 13.605], "face": "(0001)", "cells_in_the_ending": 1, "outer_planes_before_relaxing": "Ti, N at 1.2 Å, Ti at 2.3 Å", "on_the_relaxed_bare_face": "each element's outermost atom lies at a depth of 0.0 Å for Ti, 1.1 Å for N and 4.6 Å for Al", "note": "The lattice lengths are the unstrained crystal's, and the bare levels the strained film's.", "bare_work_function_eV": 4.88}, "fit": "12 cells of Ti₂AlN(0001) on 4 of BaTiO₃(11-20), with [11-20] along [1-102], in 90.7 Å² and 236 atoms; the film is strained by +3.5% and −4.8% in the plane and +0.5% along its normal", "values": {"electron_barrier_eV": 0.21, "hole_barrier_eV": 3.46, "work_of_separation_J_per_m2": 2.61, "shortest_distance_across_A": 1.97, "interface_dipole_eV": 1.32}, "standard_errors": {"electron_barrier_eV": 0.2, "hole_barrier_eV": 0.2, "interface_dipole_eV": 0.2}, "definitions": {"electron_barrier_eV": "The substrate's conduction edge less the Fermi level.", "hole_barrier_eV": "The Fermi level less the substrate's valence edge.", "work_of_separation_J_per_m2": "The energy to part the interface into two relaxed slabs, with the film still strained.", "shortest_distance_across_A": "The shortest distance between an atom of the substrate and one of the film.", "interface_dipole_eV": "How far joining raises the film's levels against the substrate's, from where a common vacuum level puts them.", "standard_errors": "Rough allowances for tied endings, a field in a slab, charge in r²SCAN's bands or a semimetal's gap on the k-mesh. They aren't statistical, and leave out the method's own error."}, "search": ["the learned potential PET-MAD, with D3's dispersion, relaxed 32 placings of 2 pairs of endings, and has a work of separation of 3.19 J/m² for this one", "BaTiO₃ ends, before relaxing and in one cell of its face, in O, BaTiO at 1.4 Å, O₂ at 2.8 Å (the cut goes through a plane of O₂, and leaves it partly filled, with O)", "Ti₂AlN ends, before relaxing and in one cell of its face, in Ti, N at 1.2 Å, Ti at 2.3 Å"], "other_endings": [], "bonding": "shortest distance across 1.97 Å (Ti–O, the film's atom first); contacts within 1.17 times their covalent radii and 0.7 Å of both atoms' shortest: Ti–O 18.8 per nm² at 1.97–2.39 Å", "structure": {"cell_A": [[0.015, 5.664, 0.0], [-16.006, 0.0, 0.0], [0.0, 0.0, 46.08]], "symbols": "O Ba Ti O O O Ba Ti O O O Ba Ti O O O Ba Ti O O O Ba Ti O O O Ba Ti O O O Ba Ti O O O Ba Ti O O O Ba Ti O O O Ba Ti O O O Ba Ti O O O Ba Ti O O O Ba Ti O O O Ba Ti O O O Ba Ti O O O Ba Ti O O O Ba Ti O O O Ba Ti O O O Ba Ti O O O Ba Ti O O O Ba Ti O O O Ba Ti O O O Ba Ti O O O Ba Ti O O O Ba Ti O O O Ba Ti O O O Ba Ti O O O Ba Ti O O Al Ti N Ti Al Ti N Ti Al Ti N Ti Al Ti N Ti Al Ti N Ti Al Ti N Ti Al Ti N Ti Al Ti N Ti Al Ti N Ti Al Ti N Ti Al Ti N Ti Al Ti N Ti Al Ti N Ti Al Ti N Ti Al Ti N Ti Al Ti N Ti Al Ti N Ti Al Ti N Ti Al Ti N Ti Al Ti N Ti Al Ti N Ti Al Ti N Ti Al Ti N Ti Al Ti N Ti", "substrate_atoms": 140, "positions_from_the_learned_potential_A": [[-10.03, 4.23, 6.94], [-8.01, 5.64, 7.97], [-10.0, 3.03, 8.19], [-8.04, 2.67, 8.11], [-10.03, 4.16, 9.61], [-10.05, 1.24, 9.45], [-8.0, 2.82, 10.97], [-9.95, 0.08, 10.91], [-8.06, 5.61, 10.92], [-10.04, 1.34, 12.33], [-10.04, 4.17, 12.37], [-7.99, 5.66, 13.76], [-9.96, 2.89, 13.76], [-8.06, 2.77, 13.76], [-10.04, 4.17, 15.16], [-10.04, 1.34, 15.2], [-8.0, 2.83, 16.59], [-9.97, 0.05, 16.59], [-8.06, 5.6, 16.59], [-10.04, 1.34, 17.99], [-10.04, 4.17, 18.02], [-7.99, 5.66, 19.42], [-9.96, 2.89, 19.42], [-8.06, 2.77, 19.42], [-10.02, 4.18, 20.87], [-10.01, 1.35, 20.89], [-8.01, 2.8, 22.23], [-10.04, 0.02, 22.19], [-7.98, 5.58, 22.25], [-9.99, 1.32, 23.71], [-10.0, 4.11, 23.83], [-8.02, 5.53, 24.86], [-10.07, 2.75, 25.07], [-8.06, 2.81, 25.56], [-9.86, 0.68, 26.59], [-6.03, 4.23, 6.94], [-4.01, 5.64, 7.97], [-6.0, 3.03, 8.19], [-4.04, 2.67, 8.11], [-6.03, 4.16, 9.61], [-6.05, 1.24, 9.45], [-4.0, 2.82, 10.97], [-5.95, 0.08, 10.91], [-4.06, 5.61, 10.92], [-6.04, 1.34, 12.33], [-6.03, 4.17, 12.37], [-3.99, 5.66, 13.76], [-5.96, 2.89, 13.76], [-4.06, 2.77, 13.76], [-6.03, 4.17, 15.16], [-6.04, 1.34, 15.2], [-4.0, 2.83, 16.59], [-5.96, 0.05, 16.59], [-4.05, 5.6, 16.59], [-6.04, 1.34, 17.99], [-6.03, 4.17, 18.02], [-3.99, 5.66, 19.42], [-5.96, 2.89, 19.42], [-4.06, 2.77, 19.42], [-6.0, 4.19, 20.89], [-6.02, 1.35, 20.9], [-4.01, 2.8, 22.25], [-6.02, 0.04, 22.19], [-4.02, 5.61, 22.3], [-6.02, 1.34, 23.75], [-5.97, 4.05, 23.94], [-4.01, 5.58, 24.94], [-6.16, 2.7, 25.23], [-4.59, 3.32, 26.41], [-6.19, 0.72, 26.48], [-2.03, 4.23, 6.94], [-0.0, 5.64, 7.97], [-2.0, 3.03, 8.19], [-0.04, 2.67, 8.11], [-2.03, 4.16, 9.61], [-2.04, 1.24, 9.45], [0.0, 2.82, 10.97], [-1.94, 0.08, 10.91], [-0.06, 5.61, 10.92], [-2.04, 1.34, 12.33], [-2.03, 4.17, 12.37], [0.01, 5.66, 13.76], [-1.95, 2.89, 13.76], [-0.06, 2.77, 13.76], [-2.03, 4.17, 15.16], [-2.04, 1.34, 15.2], [0.0, 2.83, 16.59], [-1.96, 0.05, 16.59], [-0.05, 5.6, 16.59], [-2.04, 1.34, 17.99], [-2.03, 4.17, 18.02], [0.01, 5.66, 19.42], [-1.95, 2.89, 19.42], [-0.06, 2.77, 19.42], [-2.02, 4.22, 20.87], [-2.05, 1.38, 20.94], [0.0, 2.79, 22.2], [-2.01, 5.6, 22.19], [-0.04, 5.64, 22.25], [-2.07, 1.46, 23.93], [-2.02, 4.19, 23.76], [-15.96, 5.63, 24.86], [-1.74, 2.82, 25.16], [-15.95, 2.62, 25.57], [-1.8, 4.65, 26.54], [-14.03, 4.23, 6.94], [-12.01, 5.64, 7.97], [-14.0, 3.03, 8.19], [-12.05, 2.67, 8.11], [-14.04, 4.16, 9.61], [-14.05, 1.24, 9.45], [-12.0, 2.82, 10.97], [-13.95, 0.08, 10.91], [-12.07, 5.61, 10.92], [-14.04, 1.34, 12.33], [-14.04, 4.17, 12.37], [-11.99, 5.66, 13.76], [-13.96, 2.89, 13.76], [-12.07, 2.77, 13.76], [-14.04, 4.17, 15.16], [-14.04, 1.34, 15.2], [-12.0, 2.83, 16.59], [-13.97, 0.05, 16.59], [-12.06, 5.6, 16.59], [-14.04, 1.34, 17.99], [-14.04, 4.17, 18.02], [-11.99, 5.66, 19.42], [-13.96, 2.89, 19.42], [-12.07, 2.77, 19.42], [-14.03, 4.22, 20.84], [-14.03, 1.38, 20.89], [-12.02, 2.8, 22.22], [-14.01, 5.63, 22.2], [-12.0, 5.61, 22.27], [-14.04, 1.4, 23.75], [-14.05, 4.2, 23.66], [-12.01, 5.59, 24.93], [-13.94, 2.78, 25.05], [-12.04, 2.75, 25.09], [-14.13, 4.58, 26.48], [-4.39, 3.35, 39.14], [-5.32, 4.77, 36.9], [-6.23, 3.35, 35.73], [-4.46, 3.35, 34.56], [-5.38, 4.77, 32.35], [-4.44, 3.36, 30.11], [-6.23, 3.36, 28.98], [-5.47, 4.76, 27.75], [-1.73, 1.93, 39.14], [-2.66, 3.35, 36.9], [-3.57, 1.94, 35.73], [-1.8, 1.94, 34.56], [-2.72, 3.36, 32.35], [-1.79, 1.93, 30.11], [-3.56, 1.91, 28.95], [-2.74, 3.32, 27.75], [-4.4, 0.52, 39.14], [-5.33, 1.94, 36.9], [-6.24, 0.52, 35.73], [-4.47, 0.52, 34.56], [-5.39, 1.94, 32.35], [-4.45, 0.51, 30.1], [-6.24, 0.51, 29.05], [-5.37, 1.93, 27.84], [-1.72, 4.77, 39.14], [-2.67, 0.52, 36.9], [-3.56, 4.77, 35.73], [-1.79, 4.77, 34.56], [-2.72, 0.52, 32.35], [-1.79, 4.74, 30.11], [-3.57, 4.76, 28.92], [-2.54, 0.47, 27.8], [-15.06, 3.35, 39.14], [0.01, 4.77, 36.9], [-0.89, 3.35, 35.73], [-15.13, 3.35, 34.56], [-0.04, 4.77, 32.35], [-15.16, 3.33, 30.13], [-0.9, 3.34, 28.92], [-15.94, 4.76, 27.81], [-12.4, 1.93, 39.14], [-13.33, 3.35, 36.9], [-14.24, 1.94, 35.73], [-12.47, 1.94, 34.56], [-13.39, 3.36, 32.35], [-12.46, 1.94, 30.13], [-14.23, 1.93, 28.99], [-13.33, 3.37, 27.84], [-15.07, 0.52, 39.14], [0.0, 1.94, 36.9], [-0.9, 0.52, 35.73], [-15.14, 0.52, 34.56], [-0.05, 1.94, 32.35], [-15.16, 0.53, 30.13], [-0.87, 0.51, 28.94], [-15.97, 1.97, 27.67], [-12.39, 4.77, 39.14], [-13.34, 0.52, 36.9], [-14.23, 4.77, 35.73], [-12.46, 4.77, 34.56], [-13.39, 0.52, 32.35], [-12.45, 4.78, 30.13], [-14.22, 4.76, 29.05], [-13.46, 0.49, 27.8], [-9.73, 3.35, 39.14], [-10.66, 4.77, 36.9], [-11.56, 3.35, 35.73], [-9.8, 3.35, 34.56], [-10.71, 4.77, 32.35], [-9.78, 3.37, 30.15], [-11.54, 3.38, 28.98], [-10.55, 4.82, 27.84], [-7.06, 1.93, 39.14], [-8.0, 3.35, 36.9], [-8.9, 1.94, 35.73], [-7.13, 1.94, 34.56], [-8.05, 3.36, 32.35], [-7.15, 1.96, 30.13], [-8.9, 1.95, 28.97], [-8.03, 3.34, 27.64], [-9.73, 0.52, 39.14], [-10.67, 1.94, 36.9], [-11.57, 0.52, 35.73], [-9.8, 0.52, 34.56], [-10.72, 1.94, 32.35], [-9.8, 0.53, 30.16], [-11.58, 0.52, 28.98], [-10.64, 1.93, 27.89], [-7.06, 4.77, 39.14], [-8.0, 0.52, 36.9], [-8.89, 4.77, 35.73], [-7.13, 4.77, 34.56], [-8.06, 0.52, 32.35], [-7.15, 4.76, 30.13], [-8.87, 4.78, 28.97], [-7.96, 0.53, 27.83]], "relaxed_positions_A": [[-10.03, 4.23, 6.94], [-8.01, 5.64, 7.97], [-10.0, 3.03, 8.19], [-8.04, 2.67, 8.11], [-10.03, 4.16, 9.61], [-10.05, 1.24, 9.45], [-8.0, 2.82, 10.97], [-9.95, 0.08, 10.91], [-8.06, 5.61, 10.92], [-10.04, 1.34, 12.33], [-10.04, 4.17, 12.37], [-7.99, 5.66, 13.76], [-9.96, 2.89, 13.76], [-8.06, 2.77, 13.76], [-10.04, 4.17, 15.16], [-10.04, 1.34, 15.2], [-8.0, 2.83, 16.59], [-9.97, 0.05, 16.59], [-8.06, 5.6, 16.59], [-10.04, 1.34, 17.99], [-10.04, 4.17, 18.02], [-7.99, 5.66, 19.42], [-9.96, 2.89, 19.42], [-8.06, 2.77, 19.42], [-10.0, 4.2, 20.88], [-10.01, 1.37, 20.89], [-7.98, 2.81, 22.22], [-10.03, 0.01, 22.17], [-7.97, 5.6, 22.27], [-9.97, 1.37, 23.73], [-9.98, 4.17, 23.82], [-8.01, 5.58, 24.89], [-10.06, 2.77, 25.0], [-8.11, 2.8, 25.6], [-9.87, 0.64, 26.65], [-6.03, 4.23, 6.94], [-4.01, 5.64, 7.97], [-6.0, 3.03, 8.19], [-4.04, 2.67, 8.11], [-6.03, 4.16, 9.61], [-6.05, 1.24, 9.45], [-4.0, 2.82, 10.97], [-5.95, 0.08, 10.91], [-4.06, 5.61, 10.92], [-6.04, 1.34, 12.33], [-6.03, 4.17, 12.37], [-3.99, 5.66, 13.76], [-5.96, 2.89, 13.76], [-4.06, 2.77, 13.76], [-6.03, 4.17, 15.16], [-6.04, 1.34, 15.2], [-4.0, 2.83, 16.59], [-5.96, 0.05, 16.59], [-4.05, 5.6, 16.59], [-6.04, 1.34, 17.99], [-6.03, 4.17, 18.02], [-3.99, 5.66, 19.42], [-5.96, 2.89, 19.42], [-4.06, 2.77, 19.42], [-5.99, 4.2, 20.9], [-6.02, 1.37, 20.9], [-4.01, 2.81, 22.26], [-6.01, 0.04, 22.19], [-4.02, 5.62, 22.31], [-6.01, 1.39, 23.78], [-6.0, 4.06, 23.99], [-4.01, 5.59, 24.97], [-6.18, 2.7, 25.28], [-4.64, 3.32, 26.44], [-6.14, 0.77, 26.46], [-2.03, 4.23, 6.94], [-0.0, 5.64, 7.97], [-2.0, 3.03, 8.19], [-0.04, 2.67, 8.11], [-2.03, 4.16, 9.61], [-2.04, 1.24, 9.45], [0.0, 2.82, 10.97], [-1.94, 0.08, 10.91], [-0.06, 5.61, 10.92], [-2.04, 1.34, 12.33], [-2.03, 4.17, 12.37], [0.01, 5.66, 13.76], [-1.95, 2.89, 13.76], [-0.06, 2.77, 13.76], [-2.03, 4.17, 15.16], [-2.04, 1.34, 15.2], [0.0, 2.83, 16.59], [-1.96, 0.05, 16.59], [-0.05, 5.6, 16.59], [-2.04, 1.34, 17.99], [-2.03, 4.17, 18.02], [0.01, 5.66, 19.42], [-1.95, 2.89, 19.42], [-0.06, 2.77, 19.42], [-2.01, 4.23, 20.87], [-2.05, 1.4, 20.95], [0.0, 2.81, 22.18], [-2.0, 5.62, 22.18], [-0.03, 5.65, 22.26], [-2.05, 1.5, 23.97], [-2.0, 4.23, 23.77], [-15.96, 5.67, 24.91], [-1.7, 2.89, 25.14], [-15.92, 2.66, 25.57], [-1.82, 4.59, 26.56], [-14.03, 4.23, 6.94], [-12.01, 5.64, 7.97], [-14.0, 3.03, 8.19], [-12.05, 2.67, 8.11], [-14.04, 4.16, 9.61], [-14.05, 1.24, 9.45], [-12.0, 2.82, 10.97], [-13.95, 0.08, 10.91], [-12.07, 5.61, 10.92], [-14.04, 1.34, 12.33], [-14.04, 4.17, 12.37], [-11.99, 5.66, 13.76], [-13.96, 2.89, 13.76], [-12.07, 2.77, 13.76], [-14.04, 4.17, 15.16], [-14.04, 1.34, 15.2], [-12.0, 2.83, 16.59], [-13.97, 0.05, 16.59], [-12.06, 5.6, 16.59], [-14.04, 1.34, 17.99], [-14.04, 4.17, 18.02], [-11.99, 5.66, 19.42], [-13.96, 2.89, 19.42], [-12.07, 2.77, 19.42], [-14.02, 4.23, 20.85], [-14.03, 1.4, 20.9], [-12.02, 2.81, 22.19], [-14.01, 5.65, 22.18], [-12.0, 5.62, 22.27], [-14.03, 1.43, 23.79], [-14.06, 4.22, 23.69], [-12.01, 5.64, 24.94], [-13.93, 2.85, 25.02], [-12.0, 2.79, 25.08], [-14.1, 4.51, 26.5], [-4.46, 3.32, 39.23], [-5.39, 4.74, 36.99], [-6.29, 3.32, 35.82], [-4.53, 3.32, 34.65], [-5.44, 4.74, 32.43], [-4.49, 3.33, 30.16], [-6.27, 3.33, 29.02], [-5.48, 4.76, 27.81], [-1.79, 1.9, 39.23], [-2.72, 3.32, 36.99], [-3.63, 1.91, 35.82], [-1.86, 1.91, 34.65], [-2.78, 3.33, 32.43], [-1.83, 1.91, 30.15], [-3.61, 1.88, 29.0], [-2.8, 3.28, 27.77], [-4.46, 0.49, 39.23], [-5.4, 1.91, 36.99], [-6.3, 0.49, 35.82], [-4.53, 0.49, 34.65], [-5.45, 1.91, 32.43], [-4.49, 0.48, 30.18], [-6.27, 0.49, 29.08], [-5.39, 1.9, 27.89], [-1.78, 4.74, 39.23], [-2.73, 0.49, 36.99], [-3.62, 4.74, 35.82], [-1.85, 4.74, 34.65], [-2.79, 0.49, 32.43], [-1.83, 4.72, 30.17], [-3.62, 4.73, 28.97], [-2.6, 0.44, 27.88], [-15.13, 3.32, 39.23], [-0.05, 4.74, 36.99], [-0.96, 3.32, 35.82], [-15.2, 3.32, 34.65], [-0.11, 4.74, 32.43], [-15.19, 3.31, 30.2], [-0.94, 3.31, 28.97], [-16.0, 4.74, 27.89], [-12.46, 1.9, 39.23], [-13.39, 3.32, 36.99], [-14.3, 1.91, 35.82], [-12.53, 1.91, 34.65], [-13.45, 3.33, 32.43], [-12.51, 1.91, 30.2], [-14.28, 1.91, 29.04], [-13.36, 3.33, 27.9], [-15.13, 0.49, 39.23], [-0.06, 1.91, 36.99], [-0.97, 0.49, 35.82], [-15.2, 0.49, 34.65], [-0.12, 1.91, 32.43], [-15.19, 0.5, 30.2], [-0.91, 0.49, 29.01], [-16.0, 1.92, 27.77], [-12.46, 4.74, 39.23], [-13.4, 0.49, 36.99], [-14.29, 4.74, 35.82], [-12.52, 4.74, 34.65], [-13.46, 0.49, 32.43], [-12.48, 4.75, 30.22], [-14.25, 4.73, 29.12], [-13.48, 0.43, 27.88], [-9.79, 3.32, 39.23], [-10.72, 4.74, 36.99], [-11.63, 3.32, 35.82], [-9.86, 3.32, 34.65], [-10.78, 4.74, 32.43], [-9.82, 3.33, 30.18], [-11.61, 3.34, 29.05], [-10.64, 4.79, 27.92], [-7.13, 1.9, 39.23], [-8.06, 3.32, 36.99], [-8.96, 1.91, 35.82], [-7.2, 1.91, 34.65], [-8.12, 3.33, 32.43], [-7.18, 1.93, 30.19], [-8.95, 1.92, 29.01], [-8.07, 3.3, 27.65], [-9.8, 0.49, 39.23], [-10.73, 1.91, 36.99], [-11.64, 0.49, 35.82], [-9.87, 0.49, 34.65], [-10.79, 1.91, 32.43], [-9.84, 0.5, 30.22], [-11.63, 0.49, 29.05], [-10.73, 1.9, 27.91], [-7.12, 4.74, 39.23], [-8.07, 0.49, 36.99], [-8.96, 4.74, 35.82], [-7.19, 4.74, 34.65], [-8.12, 0.49, 32.43], [-7.17, 4.73, 30.18], [-8.92, 4.74, 29.02], [-8.01, 0.49, 27.93]], "largest_force_eV_per_A": 0.062}, "notes_on_the_results": {"warnings": ["BaTiO₃'s bare levels, and so the dipole, are those of its partly filled plane, and may be far from a real surface's. So may the line-up, where the crystals hardly bond.", "The Fermi level has reached r²SCAN's own conduction band, whose carriers hold it back, so the barriers are less sure. The edges are read just behind the relaxed atoms.", "The joined cell has rearranged, moving an atom of O in BaTiO₃ by 2.3 Å, and another search could end elsewhere.", "The crystals have begun to react or mix, and the values include that. These atoms have lost at least half of their shortest bonds to their own crystal, and are bonded to the other: 2 O of BaTiO₃ (from Ti to Ti)."]}, "run_times": ["structure search with the learned potential PET-MAD and D3 (236 atoms): 787 s on 16 vCPUs (AMD EPYC).", "r²SCAN+rVV10 potentials and edges of a bulk crystal in our DFT code (5 atoms): 8 s on 16 vCPUs (Intel Xeon).", "HSE06 band edges of a bulk crystal in our DFT code (5 atoms): 6 s on 16 vCPUs (AMD EPYC).", "r²SCAN+rVV10 relaxation of a slab in our DFT code, 3 runs (96 to 236 atoms): 168 to 1,775 s each on 16 vCPUs (Intel Xeon).", "r²SCAN+rVV10 single point of a slab in our DFT code (236 atoms): 299 s on 60 vCPUs (AMD EPYC).", "r²SCAN+rVV10 single point of a slab in our DFT code, 2 runs (96 to 140 atoms): 48 to 460 s each on 16 vCPUs (Intel Xeon)."]}